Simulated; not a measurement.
{"formula": "RaTi(BO3)2", "space_group": "R-3m", "property": "effective masses", "method": {"name": "r²SCAN without spin–orbit coupling or phonons, as the bare bands' conductivity masses, averaged over each edge's carriers at 300 K", "program": "The DFT code and BoltzTraP2 26.3.1", "known_error": "In our tests against HSE06 with spin–orbit coupling, r²SCAN's mean masses were 8% off for the electrons of 12 semiconductors and 13% off for the holes of nine, which were mostly too light."}, "notes": ["A carrier's mass is the harmonic mean over directions.", "The distance to the next band is the least at one k-point, among the states within 0.1 eV of the edge.", "Values are capped at 50 mₑ. A heavier mass is only rough, and the interpolation's noise can make it far too light.", "The remaining notes are on the crystal's structure and ground state.", "Nearly all the compounds of Ra from which the hull is built are copies of like elements' compounds, so a missing competing phase is likelier than usual.", "The gap in r²SCAN is typically 20 to 30% too narrow, by our tests."], "values": {"electron_mass_mₑ": 2.2, "electron_masses_by_direction_mₑ": {"in the ab plane": 1.5, "along c": "over 50"}, "electron_density_of_states_mass_mₑ": 4.7, "effective_density_of_conduction_states_at_300_K_per_cm3": 2.5e+20, "conduction_bottom_at": "Γ", "distance_to_the_next_conduction_band_eV": 0.33, "hole_mass_mₑ": 1.6, "hole_masses_by_direction_mₑ": {"in the ab plane": 1.2, "along c": 9.8}, "hole_density_of_states_mass_mₑ": 2.2, "effective_density_of_valence_states_at_300_K_per_cm3": 8.3e+19, "valence_top_at": "Γ", "distance_to_the_next_valence_band_eV": 0.35}, "structure": {"cell": {"a": 5.093, "c": 16.492}, "sites": [["Ra", "3a", 0, 0, 0], ["Ti", "3b", 0, 0, 0.5], ["B", "6c", 0, 0, 0.2336], ["O", "18h", 0.1552, 0.8448, 0.2366]], "relaxed_in": "r²SCAN", "starting_structure": "a guess, made by putting other elements into another crystal's structure, with its cell estimated from like compounds, by learned potentials and a fit to DFT's volumes"}, "ground_state": {"method": "r²SCAN", "program": "dft", "energy_above_hull_meV_per_atom": 0, "magnetic_order": "none"}, "notes_on_the_results": {"notes": ["Electrons, whose edge lies at Γ: 1.48 mₑ in the ab plane and 710 along c, with a harmonic mean of 2.22. Their density-of-states mass, with all bands and valleys, is 4.68 mₑ. At the edge's own wavevector, the next band lies 0.38 eV higher. Among the states within 0.1 eV of the edge, that vertical distance falls to about 0.33 eV.", "The remaining notes are on the crystal's structure and ground state.", "The crystal's relaxation began in space group R-3 with 10 atoms in the primitive cell, and ended within 0.03 Å of the higher symmetry of space group R-3m."]}, "run_times": {"this_property": ["r²SCAN single point with band energies, 3 runs (10 atoms, 81 k-points): from 13 s (bands at 78 k-points) to 25 s (bands at 82 k-points) on 4 vCPUs (Intel Xeon), summing to 54 s.", "r²SCAN single point with band energies, 2 runs (10 atoms, 81 k-points, bands at 320 k-points): 13 to 14 s each on 16 vCPUs (Intel Xeon).", "BoltzTraP2, band interpolation and Boltzmann transport (10 atoms, 5 bands, 251 irreducible k-points): 6 s on 4 vCPUs (AMD EPYC).", "Together these used 11 vCPU-minutes."]}}